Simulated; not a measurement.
{"series": "Thermal ALD from MoO2I2 and H2O", "what_changes": "the film or its face", "about": "These values are gathered from the members' own records, and the series may have further members that aren't given here. A pair of members is compared in the methods that have both. The methods disagree on it if two put it in opposite orders, each by more than any stated margin, and it's otherwise too close to tell if one is within that margin. Signs are counted likewise. A percentage is null where the mean size is within the margin. Agreement between methods doesn't show that they're right.", "quantities": [{"quantity": "the lowest temperature at which the precursor by itself goes on depositing its metal, or a carbide, nitride, oxide or phosphide of it, in K", "methods_and_checks": ["Our own mean-field simulations of thermal ALD on one face of the film, every 25 °C from 50 to 650 °C, with rate constants from plane-wave DFT: rev-vdW-DF2's structures and vibrations, and each functional's single points. Doses are 10 Pa of the precursor for 2 s and 100 Pa of each co-reactant for 10 s. optB88-vdW is close kin to rev-vdW-DF2, and RPBE has no dispersion, which can give a molecule a false barrier to landing. The model has only the film's own surface and buries free carbon only where a quantity says so, so it can miss the decomposition that ends a real window. It assumes that by-products never return, so that an uphill cycle can run, that a dose of Si or B limits itself, and that just one layer of a compound film can react in a cycle, and mixes freely. It also assumes that H and a co-reactant's own species don't crowd the precursor's, though in DFT's layers they do. Many windows rest on that, so a note gives rev-vdW-DF2's value with shared crowding where it differs. Each cycle has its own list of steps, whose choice can change a carbon-bearing precursor's growth hundreds of times, and decide whether there is any. A full layer can jam, since a step's products need their whole size in it, which can give a false lack of growth. Growth can be very sensitive to those sizes: making one residue 7% smaller cut one cycle's a hundredfold, and giving fragments that differ only in H their own sizes, in place of one, moved some onsets by over 200 K, in several functionals alike. Growth counts as the film's where it's near its composition, the precursor doesn't go on depositing with its residues, and no one foreign solid stays favoured, with over one atom a nm² of its foreign elements on the face, through all the doses (in unlimited growth, the precursor's) of the last cycle, or of most of the last ones where they swing. One usually is after some dose, so a real film may be impure. Growth doesn't count as self-limited where a longer dose of the precursor, or of a co-reactant with Al or Zn, was found to raise the deposit steeply, to several layers. All four functionals put every checked deposition from a halide, a carbonyl or RuO4 too far uphill, by about half of its enthalpy's mean size, so a lack of growth, or etching, may be false even where they agree. This model missed our pass mark against published processes (70% of each outcome right, and temperatures within 50 K, better than guessing their median and 75% in order). So did an earlier version, whose cases guided its changes. It ran at its own doses, on flat faces, and is fitted to no case, but wasn't built blind to any. Growth counted, self-limited or not, at any temperature that the paper tried, unless one foreign solid stayed favoured. The figures are rev-vdW-DF2's. Its new cases are too few for a pass. Of 6 processes that grew the metal, it grew it in 3, but all of those are just old cases with one more dose. In 6 that grew an oxide or a nitride, it grew no metal, but nothing else either. For 7 precursors, its temperatures of decomposition were a mean 219 K from the published ones (42% of the absolute temperature; +162 K with its sign), or 120 K (23%; +40 K) if their carbon can become graphite, against 85 K for guessing their median. Many of the published ones are only upper bounds, and one is disputed. On the old cases, which are no test of the changes, it grew the metal in 19 of the 24 that did (RPBE in 4, and rev-vdW-DF2 in 2 if every adsorbate crowds every other), and wrongly in 3 of the 11 that didn't. It was off by 78 K (16%; +58 K) in 18 lowest reported temperatures of growth, against 47 K for guessing, and by 267 K (50%; +255 K) in 8 of decomposition, or 126 K (24%; +37 K) with graphite, against 86 K. Temperatures outside 50 to 650 °C count as those ends, and without graphite 9 of the 15 precursors didn't decompose below 650 °C. Most of the processes that grew the metal burn the ligands of Ru, Rh or Ir, and none confirms the model's growth from a chloride, or of a silicide or an aluminide. The model also missed our pass mark on published processes for Co, Cu, Ni, Pt, W and four nitrides, with no silicide or aluminide among them. They were listed beforehand, but the model was then changed after runs on closely related cycles, and a few weren't calculated. In rev-vdW-DF2 it grew the metal in 13 of 15 that did (7 if every adsorbate crowds every other, and 4 in RPBE), though two of those were only a Cu precursor's own decomposition. The count stayed at 13 until more of nitrogen's steps were added, which made it 14, but that came after these results had been seen, so the gain is no test. It grew the metal in just 2 of 12 more that had been set aside as poorer tests. It grew a conducting nitride in 2 of 10 that did, and only from 450 °C. Of 28 that gave an oxide, another nitride or nothing, it wrongly grew the conductor in 11 (4 with that crowding), and nothing in 14. With O₂ or O₃ as the only co-reactant, all 12 processes of Co, Cu, Ni and W really gave oxides, but it gave the metal in 7. It was off by a mean 122 K (23% of the absolute temperature; +89 K with its sign) in 11 lowest reported temperatures of growth, most of all on the nitrides, against 79 K for guessing their median. In 11 temperatures of decomposition, many only bounds and none on Cu or Ni, it was off by 264 K (51%; +264 K), or 135 K (26%; +84 K) with graphite, against 66 K. Those figures count as 650 °C the 2 that didn't grow below that, and the 7 that didn't decompose (1 with graphite)."], "members": [{"member": "Mo(110)", "note": "None up to 923 K in rev-vdW-DF2, r²SCAN+rVV10, optB88-vdW and RPBE. In rev-vdW-DF2 MoO2I2's dose is over 10,000 times its vapour pressure at 50 to 75 °C, so it would probably just condense there. The model doesn't let it, so any growth there may be false. Near or below the simulated amounts of O*, DFT's layers rebuild the face or react, so their saturation is unsure, and a real face may go on reacting."}, {"member": "Mo(111)", "note": "None up to 923 K in RPBE. MoO2I or MoO3 leaves as fast as its vapour pressure in the model allows at 550 and 650 °C in rev-vdW-DF2; 550 to 650 °C in optB88-vdW. That rate is an upper bound, and the pressure can be several powers of ten off, so any etching, onset or end of growth there is unsure. In rev-vdW-DF2 MoO2I2's dose is over 10,000 times its vapour pressure at 50 to 75 °C, so it would probably just condense there. The model doesn't let it, so any growth there may be false. In rev-vdW-DF2 at 150 to 650 °C the cycles leave over 1.5 units of adsorbed oxide on each nm². Its crowding is from DFT's layers, which from 5 or 6 units a nm² are two storeys of linked oxide, so a real face may go on oxidising. Those curves are unsure among O*, and any oxyhalides keep their footprints. Near or below the simulated amounts of O*, DFT's layers rebuild the face or react, so their saturation is unsure, and a real face may go on reacting.", "rev-vdW-DF2": 523.0, "r²SCAN+rVV10": 573.0, "optB88-vdW": 498.0}, {"member": "Mo(321)", "note": "None up to 923 K in r²SCAN+rVV10 and RPBE. In RPBE it may lie at a temperature above 673 K whose equations couldn't be integrated. In the model all sites are alike, and each fragment and top has the best place that was found, so on this face every site can act as the step's edge, and the terraces have no paths of their own. MoO3 leaves as fast as its vapour pressure in the model allows at 650 °C in rev-vdW-DF2. That rate is an upper bound, and the pressure can be several powers of ten off, so any etching, onset or end of growth there is unsure. In rev-vdW-DF2 MoO2I2's dose is over 10,000 times its vapour pressure at 50 to 75 °C, so it would probably just condense there. The model doesn't let it, so any growth there may be false. Near or below the simulated amounts of O*, DFT's layers rebuild the face or react, so their saturation is unsure, and a real face may go on reacting.", "rev-vdW-DF2": 523.0, "optB88-vdW": 523.0}], "agreement": {"margin": 25.0, "all methods": {"on_each_member's_sign": {"agree": 2, "disagree": 0}, "on_each_pair's_order": {"agree": 0, "disagree": 0, "too_close_to_tell": 1}}, "optB88-vdW against rev-vdW-DF2": {"on_each_member's_sign": {"agree": 2, "disagree": 0}, "on_each_pair's_order": {"agree": 0, "disagree": 0, "too_close_to_tell": 1}, "mean_difference": -12.5, "mean_absolute_difference_as_percent_of_the_mean_size": 2.4, "mean_absolute_difference_in_changes_between_members_as_percent_of_their_mean_size": null}}}, {"quantity": "the width of the film's window of self-limited growth up to 400 °C, in K (25 for each temperature in it)", "methods_and_checks": ["Our own mean-field simulations of thermal ALD on one face of the film, every 25 °C from 50 to 650 °C, with rate constants from plane-wave DFT: rev-vdW-DF2's structures and vibrations, and each functional's single points. Doses are 10 Pa of the precursor for 2 s and 100 Pa of each co-reactant for 10 s. optB88-vdW is close kin to rev-vdW-DF2, and RPBE has no dispersion, which can give a molecule a false barrier to landing. The model has only the film's own surface and buries free carbon only where a quantity says so, so it can miss the decomposition that ends a real window. It assumes that by-products never return, so that an uphill cycle can run, that a dose of Si or B limits itself, and that just one layer of a compound film can react in a cycle, and mixes freely. It also assumes that H and a co-reactant's own species don't crowd the precursor's, though in DFT's layers they do. Many windows rest on that, so a note gives rev-vdW-DF2's value with shared crowding where it differs. Each cycle has its own list of steps, whose choice can change a carbon-bearing precursor's growth hundreds of times, and decide whether there is any. A full layer can jam, since a step's products need their whole size in it, which can give a false lack of growth. Growth can be very sensitive to those sizes: making one residue 7% smaller cut one cycle's a hundredfold, and giving fragments that differ only in H their own sizes, in place of one, moved some onsets by over 200 K, in several functionals alike. Growth counts as the film's where it's near its composition, the precursor doesn't go on depositing with its residues, and no one foreign solid stays favoured, with over one atom a nm² of its foreign elements on the face, through all the doses (in unlimited growth, the precursor's) of the last cycle, or of most of the last ones where they swing. One usually is after some dose, so a real film may be impure. Growth doesn't count as self-limited where a longer dose of the precursor, or of a co-reactant with Al or Zn, was found to raise the deposit steeply, to several layers. All four functionals put every checked deposition from a halide, a carbonyl or RuO4 too far uphill, by about half of its enthalpy's mean size, so a lack of growth, or etching, may be false even where they agree. This model missed our pass mark against published processes (70% of each outcome right, and temperatures within 50 K, better than guessing their median and 75% in order). So did an earlier version, whose cases guided its changes. It ran at its own doses, on flat faces, and is fitted to no case, but wasn't built blind to any. Growth counted, self-limited or not, at any temperature that the paper tried, unless one foreign solid stayed favoured. The figures are rev-vdW-DF2's. Its new cases are too few for a pass. Of 6 processes that grew the metal, it grew it in 3, but all of those are just old cases with one more dose. In 6 that grew an oxide or a nitride, it grew no metal, but nothing else either. For 7 precursors, its temperatures of decomposition were a mean 219 K from the published ones (42% of the absolute temperature; +162 K with its sign), or 120 K (23%; +40 K) if their carbon can become graphite, against 85 K for guessing their median. Many of the published ones are only upper bounds, and one is disputed. On the old cases, which are no test of the changes, it grew the metal in 19 of the 24 that did (RPBE in 4, and rev-vdW-DF2 in 2 if every adsorbate crowds every other), and wrongly in 3 of the 11 that didn't. It was off by 78 K (16%; +58 K) in 18 lowest reported temperatures of growth, against 47 K for guessing, and by 267 K (50%; +255 K) in 8 of decomposition, or 126 K (24%; +37 K) with graphite, against 86 K. Temperatures outside 50 to 650 °C count as those ends, and without graphite 9 of the 15 precursors didn't decompose below 650 °C. Most of the processes that grew the metal burn the ligands of Ru, Rh or Ir, and none confirms the model's growth from a chloride, or of a silicide or an aluminide. The model also missed our pass mark on published processes for Co, Cu, Ni, Pt, W and four nitrides, with no silicide or aluminide among them. They were listed beforehand, but the model was then changed after runs on closely related cycles, and a few weren't calculated. In rev-vdW-DF2 it grew the metal in 13 of 15 that did (7 if every adsorbate crowds every other, and 4 in RPBE), though two of those were only a Cu precursor's own decomposition. The count stayed at 13 until more of nitrogen's steps were added, which made it 14, but that came after these results had been seen, so the gain is no test. It grew the metal in just 2 of 12 more that had been set aside as poorer tests. It grew a conducting nitride in 2 of 10 that did, and only from 450 °C. Of 28 that gave an oxide, another nitride or nothing, it wrongly grew the conductor in 11 (4 with that crowding), and nothing in 14. With O₂ or O₃ as the only co-reactant, all 12 processes of Co, Cu, Ni and W really gave oxides, but it gave the metal in 7. It was off by a mean 122 K (23% of the absolute temperature; +89 K with its sign) in 11 lowest reported temperatures of growth, most of all on the nitrides, against 79 K for guessing their median. In 11 temperatures of decomposition, many only bounds and none on Cu or Ni, it was off by 264 K (51%; +264 K), or 135 K (26%; +84 K) with graphite, against 66 K. Those figures count as 650 °C the 2 that didn't grow below that, and the 7 that didn't decompose (1 with graphite)."], "members": [{"member": "Mo(110)", "note": "In rev-vdW-DF2 MoO2I2's dose is over 10,000 times its vapour pressure at 50 to 75 °C, so it would probably just condense there. The model doesn't let it, so any growth there may be false. Near or below the simulated amounts of O*, DFT's layers rebuild the face or react, so their saturation is unsure, and a real face may go on reacting.", "rev-vdW-DF2": 0.0, "r²SCAN+rVV10": 0.0, "optB88-vdW": 0.0, "RPBE": 0.0}, {"member": "Mo(111)", "note": "MoO2I or MoO3 leaves as fast as its vapour pressure in the model allows at 550 and 625 to 650 °C in rev-vdW-DF2; 550 to 650 °C in optB88-vdW; 300 to 350 °C in RPBE. That rate is an upper bound, and the pressure can be several powers of ten off, so any etching, onset or end of growth there is unsure. In rev-vdW-DF2 MoO2I2's dose is over 10,000 times its vapour pressure at 50 to 75 °C, so it would probably just condense there. The model doesn't let it, so any growth there may be false. Up to 400 °C the film is etched as MoO3 in only some functionals (325 to 400 °C in RPBE), so that may be their error. At 325 °C that gas's vapour pressure is about 1e-17 Pa in rev-vdW-DF2, 1e-21 Pa in r²SCAN+rVV10, 1e-19 Pa in optB88-vdW and 1e-6 Pa in RPBE. In rev-vdW-DF2 at 150 to 650 °C the cycles leave over 1.5 units of adsorbed oxide on each nm². Its crowding is from DFT's layers, which from 5 or 6 units a nm² are two storeys of linked oxide, so a real face may go on oxidising. Those curves are unsure among O*, and any oxyhalides keep their footprints. Near or below the simulated amounts of O*, DFT's layers rebuild the face or react, so their saturation is unsure, and a real face may go on reacting.", "rev-vdW-DF2": 0.0, "r²SCAN+rVV10": 0.0, "optB88-vdW": 0.0, "RPBE": 0.0}, {"member": "Mo(321)", "note": "In the model all sites are alike, and each fragment and top has the best place that was found, so on this face every site can act as the step's edge, and the terraces have no paths of their own. MoO3 leaves as fast as its vapour pressure in the model allows at 650 °C in rev-vdW-DF2. That rate is an upper bound, and the pressure can be several powers of ten off, so any etching, onset or end of growth there is unsure. In rev-vdW-DF2 MoO2I2's dose is over 10,000 times its vapour pressure at 50 to 75 °C, so it would probably just condense there. The model doesn't let it, so any growth there may be false. Near or below the simulated amounts of O*, DFT's layers rebuild the face or react, so their saturation is unsure, and a real face may go on reacting.", "rev-vdW-DF2": 0.0, "r²SCAN+rVV10": 0.0, "optB88-vdW": 0.0, "RPBE": 0.0}], "agreement": {"margin": 25.0, "all methods but RPBE": {"on_each_member's_sign": {"agree": 0, "disagree": 0, "too_close_to_tell": 3}, "on_each_pair's_order": {"agree": 0, "disagree": 0, "too_close_to_tell": 3}}, "all methods": {"on_each_member's_sign": {"agree": 0, "disagree": 0, "too_close_to_tell": 3}, "on_each_pair's_order": {"agree": 0, "disagree": 0, "too_close_to_tell": 3}}, "r²SCAN+rVV10 against rev-vdW-DF2": {"on_each_member's_sign": {"agree": 0, "disagree": 0, "too_close_to_tell": 3}, "on_each_pair's_order": {"agree": 0, "disagree": 0, "too_close_to_tell": 3}, "mean_difference": 0.0, "mean_absolute_difference_as_percent_of_the_mean_size": null, "mean_absolute_difference_in_changes_between_members_as_percent_of_their_mean_size": null}, "optB88-vdW against rev-vdW-DF2": {"on_each_member's_sign": {"agree": 0, "disagree": 0, "too_close_to_tell": 3}, "on_each_pair's_order": {"agree": 0, "disagree": 0, "too_close_to_tell": 3}, "mean_difference": 0.0, "mean_absolute_difference_as_percent_of_the_mean_size": null, "mean_absolute_difference_in_changes_between_members_as_percent_of_their_mean_size": null}, "RPBE against rev-vdW-DF2": {"on_each_member's_sign": {"agree": 0, "disagree": 0, "too_close_to_tell": 3}, "on_each_pair's_order": {"agree": 0, "disagree": 0, "too_close_to_tell": 3}, "mean_difference": 0.0, "mean_absolute_difference_as_percent_of_the_mean_size": null, "mean_absolute_difference_in_changes_between_members_as_percent_of_their_mean_size": null}}}]}